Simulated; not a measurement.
{"formula": "FrYS4", "space_group": "P4/nbm", "property": "orbital make-up of the electronic states", "method": {"name": "r²SCAN+rVV10, with Löwdin's projections of the states", "program": "our DFT code", "known_error": "In our tests on 61 crystals, our DFT code and VASP agreed within 0.05 eV on a centre and 1 point on a share nine times in ten, but another choice of orbitals often changes a share by 10 to 60% of itself, and typically moves a centre by 0.1 eV, or by 0.3 for an early metal's d and 0.7 for a metal's p."}, "notes": ["Our DFT code projects the states on free atoms' orbitals, made orthogonal by Löwdin's method, and our own script averages over energy, so counts and shares are approximate.", "A shell's centre is the mean energy of the middle 80% of its filled states, over all its element's atoms, and its marks are the means around their 10% and 90% points. Its count includes its share of the bonds, so a formally empty shell has one too.", "Energies are from the valence-band top, and states are counted down to −17 eV. A shell may have gaps between its marks, so its centre is a mean and needn't be a level. Weight in a distant band can pull a mark far out, and the centre too.", "The shares of the highest filled and the lowest empty state are means over any states that are degenerate with them. Those within 0.3 eV can differ, since a flatter band nearby can outweigh that state.", "The rest of the states lies in shells that aren't named, such as most elements' outer s, or in no orbital, as between the atoms. Most metals' empty p shells aren't projected on, so their neighbours' counts and shares take in part of that weight.", "The d shell of Y is wide enough to take in part of the neighbours' states, so its weight in the filled states can be too high.", "The values leave out spin–orbit coupling.", "The remaining notes are on the crystal's structure and ground state.", "Nearly all the compounds of Fr from which the hull is built are copies of like elements' compounds, so a missing competing phase is likelier than usual.", "The gap in r²SCAN+rVV10 is typically 20 to 30% too narrow, by our tests."], "values": {"filled_shells": {"Y 4d": {"electrons_per_atom": 1.8, "centre_eV": null, "lower_mark_eV": null, "upper_mark_eV": -1.3}, "S 3p": {"electrons_per_atom": 4.5, "centre_eV": -3.45, "lower_mark_eV": -6.8, "upper_mark_eV": -1.2}}, "shares_within_0.3_eV_of_the_valence_band_top_percent": {"S 3p": 91, "Y 4d": 7, "the rest": 1}, "shares_within_0.3_eV_of_the_conduction_band_bottom_percent": {"S 3p": 45, "Y 4d": 30, "the rest": 24}, "shares_of_the_highest_filled_state_percent": {"S 3p": 94, "Y 4d": 6, "the rest": 1}, "shares_of_the_lowest_empty_state_percent": {"S 3p": 44, "Y 4d": 32, "the rest": 24}}, "structure": {"origin_choice": 2, "cell": {"a": 5.953, "c": 8.735}, "sites": [["Fr", "2a", 0.25, 0.25, 0], ["Y", "2b", 0.25, 0.25, 0.5], ["S", "8m", 0.125, 0.875, 0.3158]], "relaxed_in": "r²SCAN+rVV10", "starting_structure": "a guess, made by putting other elements into another crystal's structure, with its cell estimated from like compounds, by learned potentials and a fit to DFT's volumes"}, "ground_state": {"method": "r²SCAN+rVV10", "program": "our DFT code", "energy_above_hull_meV_per_atom": 0, "magnetic_order": "none"}, "notes_on_the_results": {"notes": ["Part of Y 4d lies far down, among the s bands, which pull its lower mark down to −12.8 eV, and can pull its centre too, which comes out at −4.16 eV, so neither is given as a value."]}, "run_times": {"this_property": ["Our DFT code, r²SCAN+rVV10 single point with density of states (12 atoms, 75 k-points, 700-point k-mesh for the density of states): 26 s on 16 vCPUs (Intel Xeon)."]}}